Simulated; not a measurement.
{"property": "local vibrational modes of a defect", "host": "β-Ga₂O₃", "formula": "Ga2O3", "defect": "Be on a site of Ga paired with Ca on a site of Ga", "symbol": "Be_Ga–Ca_Ga", "charge": "0", "space_group_of_the_host": "C2/m", "series": ["Local modes of Be on a site of Ga paired with another defect, in β-Ga₂O₃", "Local modes of Be_Ga–Ca_Ga in β-Ga₂O₃, by charge", "Local modes of Be_Ga–Ca_Ga(0) across hosts"], "method": "Every value is calculated by DFT, and not measured, in the plane-wave PAW program VASP 6.6.1, and is in the meta-GGA r²SCAN unless it's under another method's name. The cell has 80 sites, on the lattice of r²SCAN in our DFT code, with one mean-value k-point, a cutoff of 500 eV and the PAW files Be, Ca_sv_GW, Ga_d_GW and O_GW_new. Each run began with a rough one in PBEsol. The form and spin that it starts from were the lowest at this charge in HSE06, in a search of many sites, shapes and spins in our DFT code, on an earlier build, in which this charge is stable for some Fermi levels. That leaves out states whose carrier spreads into the host's bands. Such a search misses a lower form in about 4% of cases. r²SCAN relaxed that start, and moved each light atom (Be#2 and O#1) by ±0.02 Å along three axes. The other force constants began as the perfect supercell's in r²SCAN, with guessed springs for new bonds. Those that a local mode needs were then calculated, by further moves along it, until at least 95% of it lay along calculated moves. That analysis is by our own code. To compare methods, the screened hybrid HSE06 and the GGAs PBEsol and RPBE were each set to relax the defect in that cell, and to move it there along the highest of those modes, up to three (only the highest of a degenerate set), allowing for a small change in their shape. All keep that one lattice. Each method's own would change its values. There is no dispersion term, spin–orbit coupling, temperature or zero-point expansion of the lattice.", "lab_check": "For modes of heavier atoms, r²SCAN passed a check against 45 measured lines in semiconductors, with none in an oxide. It found no mode for one. Its harmonic values of the rest were 2.0% off on average and 9% at worst, and its changes between defects in one host were 8% off, with the right sign in 269 of the 270 that were over 3%. HSE06 was about 2% off, and PBEsol and RPBE 3 to 4% too low. Over both H and heavier atoms, 45 isotope shifts were 4.6% off. Most of the measured lines were read in abstracts, reviews and tables, and no mode in a gap of the host's bands was among them.", "known_error": "In 95 defects in oxides, nitrides and other crystals with wide gaps, a cell of about twice this size changed local modes by 0.5% on average and 2.6% at most, but for one that relaxed otherwise. A 2×2×2 k-mesh changed those of about 120 defects by 0.2% on average and 3% at most. Harder PAW files at 950 eV changed 115 defects' modes by 0.5% on average and 7% at most. Moving every atom changed three defects' by at most 0.2%. A mode near a band's edge can count as local in one cell and not in another, and one can be missed if it's weakly localised, above all in a gap, or if it lies mostly on a displaced neighbour. Under 1,000 cm⁻¹ HSE06's values, which come from its forces, are now and then rough. ", "definitions": "A local mode here lies outside the perfect crystal's phonon bands (over 1% above their top, or in a gap and 2.5% clear of them), and has at least 30% of its kinetic energy on the light atoms and their neighbours. The defect's other atoms may have modes of their own, which are given apart, and only where they were calculated and lie over 2% above the bands. The point group is that of the atoms within about 3 Å of the defect, to 0.05 Å. Modes that it makes degenerate are given as one, at their mean, since the cell's shape and its k-points can split them, and can lower the point group too. Wavenumbers are harmonic unless they're called anharmonic, and are for each element's commonest isotope. Whether a mode shows in infrared absorption or Raman scattering isn't calculated. A light atom's force constants and own wavenumbers are with every other atom held, along its three principal axes, and aren't lines of a spectrum. Its quartiles are those of the wavenumbers among which its kinetic energy along that axis is shared once all atoms move. Inside the host's bands these are rough, since they rest mostly on the perfect crystal's force constants, and are no sharp lines. A small v is a vacancy.", "structure_in_r²SCAN": {"shape": "One Ca lies 0.36 Å from a 6-fold site of Ga, with 6 O at 2.14 to 2.43 Å. One Be lies 0.40 Å from a 4-fold site of Ga, with 4 O at 1.56 to 1.72 Å. Those two atoms are 3.18 Å apart. Of the host's other atoms, these have drawn together: O–O from 2.95 to 1.51 Å. Of the host's other atoms, these have drawn apart: O–Ga from 1.94 to 2.59 Å.", "point_group": "C1", "atoms_Å": {"O#1": "0.000 0.000 0.000", "Be#2": "0.101 0.728 1.553", "O#3": "0.779 -0.702 1.084", "O#4": "-1.121 0.610 2.521", "O#5": "1.039 1.991 1.459", "Ga#6": "0.143 -1.127 -1.814", "Ca#7": "0.029 1.966 -1.377"}, "largest_force_left_eV/Å": 0.006}, "electrons_in_r²SCAN": {"net_spin_μB": 0, "least_gap_within_one_spin_at_the_k_point_eV": 3.49, "energies_of_other_net_spins_above_it_unrelaxed_eV": {"2 μB": 2.87}}, "top_of_the_host's_phonon_bands_in_r²SCAN": "809 cm⁻¹, from the force constants of a perfect cell of 170 sites. Those lack the long-range field of the longest longitudinal optical waves, which may lie higher, or in a gap. Without that field a gap among the optical bands can also close, and a mode in it then isn't listed.", "local_modes": [{"r²SCAN_wavenumber_cm⁻¹": 923, "degeneracy": 1, "lies": "14% above the host's phonon bands", "shares_of_its_kinetic_energy": {"Be#2": 0.63, "O#4": 0.18, "O#5": 0.06}, "moves_for_a_longest_of_1": {"O#1": "0.04 -0.03 0.10", "Be#2": "0.81 0.22 -0.54", "O#3": "-0.07 0.10 -0.03", "O#4": "-0.32 -0.02 0.25", "O#5": "-0.15 -0.18 0.02"}, "changes_of_bonds_with_those_moves": {"Be#2–O#4": 1.39, "Be#2–O#5": -0.93, "Be#2–O#3": -0.41, "O#1–Be#2": -0.42, "O#1–O#3": -0.22}, "isotopes_in_r²SCAN": [{"change": "¹⁸O in place of ¹⁶O at O#4", "wavenumber_cm⁻¹": 914, "shift_cm⁻¹": -8.9}], "by_method_cm⁻¹": {"r²SCAN": 923, "HSE06": 923, "PBEsol": 918, "RPBE": 945}, "methods'_range_as_%_of_their_mean": 2.8}, {"r²SCAN_wavenumber_cm⁻¹": 880, "degeneracy": 1, "lies": "9% above the host's phonon bands", "motion": "It's shared by O#1 and Be#2.", "shares_of_its_kinetic_energy": {"Be#2": 0.34, "O#3": 0.31, "O#1": 0.25, "O#5": 0.05}, "moves_for_a_longest_of_1": {"O#1": "-0.28 0.24 -0.53", "Be#2": "0.10 0.95 0.29", "O#3": "0.33 -0.55 0.32", "O#4": "-0.03 -0.07 0.00", "O#5": "-0.10 -0.28 0.00"}, "changes_of_bonds_with_those_moves": {"Be#2–O#5": -1.09, "Be#2–O#3": 1.39, "O#1–Be#2": 1.06, "O#1–O#3": 1.29, "O#1–Ga#6": -0.29, "O#1–Ca#7": -0.51}, "isotopes_in_r²SCAN": [{"change": "¹⁸O in place of ¹⁶O at O#1", "wavenumber_cm⁻¹": 869, "shift_cm⁻¹": -10.6}, {"change": "¹⁸O in place of ¹⁶O at O#3", "wavenumber_cm⁻¹": 866, "shift_cm⁻¹": -13.7}], "by_method_cm⁻¹": {"r²SCAN": 880, "HSE06": 948, "PBEsol": 881, "RPBE": 873}, "methods'_range_as_%_of_their_mean": 8.4}], "light_atoms_in_r²SCAN": [{"atom": "Be#2", "neighbours_Å": {"O#4": 1.563, "O#5": 1.576, "O#3": 1.651, "O#1": 1.718}, "principal_axes": [{"axis": "0.81 0.23 -0.54", "force_constant_eV/Å²": 21.3, "own_wavenumber_cm⁻¹": 803, "quartiles_cm⁻¹": [550, 920, 920]}, {"axis": "-0.03 0.93 0.36", "force_constant_eV/Å²": 18.6, "own_wavenumber_cm⁻¹": 749, "quartiles_cm⁻¹": [660, 810, 880]}, {"axis": "-0.59 0.28 -0.76", "force_constant_eV/Å²": 7.03, "own_wavenumber_cm⁻¹": 461, "quartiles_cm⁻¹": [400, 460, 510]}]}, {"atom": "O#1", "neighbours_Å": {"O#3": 1.509, "Be#2": 1.718, "Ga#6": 2.141, "Ca#7": 2.4}, "principal_axes": [{"axis": "0.43 -0.50 0.75", "force_constant_eV/Å²": 23.5, "own_wavenumber_cm⁻¹": 632, "quartiles_cm⁻¹": [200, 690, 880]}, {"axis": "-0.07 0.81 0.58", "force_constant_eV/Å²": 11.4, "own_wavenumber_cm⁻¹": 440, "quartiles_cm⁻¹": [370, 420, 470]}, {"axis": "0.90 0.30 -0.31", "force_constant_eV/Å²": 4.5, "own_wavenumber_cm⁻¹": 277, "quartiles_cm⁻¹": [200, 270, 300]}]}], "bonds_by_method_Å": {"mean from Be#2 to O#4 and O#5": {"r²SCAN": 1.57, "HSE06": 1.572, "PBEsol": 1.576, "RPBE": 1.569}, "O#1–O#3": {"r²SCAN": 1.509, "HSE06": 1.474, "PBEsol": 1.497, "RPBE": 1.521}}, "host_crystal": {"primitive_cell_Å": ["0.0000 3.0398 0.0000", "-1.3888 0.0000 5.6410", "6.1283 -1.5199 0.0022"], "supercell_matrices": {"80 sites": [[-1, 1, -1], [2, 0, -1], [-3, -1, -1]]}}, "run_times": ["r²SCAN relaxation, force constants and local modes, in VASP, in the small cell (80 atoms): 3,789 s on 16 vCPUs (Intel Xeon).", "HSE06 relaxation and displacements, in VASP, in the small cell (80 atoms): 5,715 s on 32 vCPUs (AMD EPYC).", "PBEsol relaxation and displacements, in VASP, in the small cell (80 atoms): 686 s on 16 vCPUs (AMD EPYC).", "RPBE relaxation and displacements, in VASP, in the small cell (80 atoms): 1,327 s on 16 vCPUs (AMD EPYC).", "r²SCAN single point at another spin, in VASP, in the small cell (80 atoms): 207 s on 16 vCPUs (AMD EPYC)."]}